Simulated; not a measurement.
{"title": "Bi dissolved in Ti₂AlC", "series": ["Bi in conducting carbides, on a metal's site", "Bi in conducting carbides, on a non-metal's site", "Guests in Ti₂AlC, on the Al site", "Guests in Ti₂AlC, on the C site", "Guests in Ti₂AlC, on the Ti site"], "method": "Plane-wave PAW DFT in our DFT code, in a neutral periodic cell of the ideal crystal, of fixed size, at 0 K, with no zero-point energy or spin–orbit coupling. The learned potential PET-OMat-S 1.0 proposed starting structures, and gives none of the values. r²SCAN relaxed them with quicker settings: a 2×2×2 k-mesh, a smearing of 0.2 eV, coarser grids, larger cores for a host's late metals, and plane waves that fade out around 390 eV. r²SCAN's energies are single points at those structures, on a 6×6×5 mesh (interpolated from a coarser one) with that cutoff at 390 eV and a search for lower electronic and magnetic states, and are extrapolated from a smearing of 0.1 eV to none. PBEsol, RPBE and optB86b-vdW gave single points on the coarse mesh, with spin only where r²SCAN has moments and with those structures stretched to each one's own lattice, and take r²SCAN's correction for the mesh.", "definitions": "A solution energy is that of putting one guest atom in the crystal, and is positive where that costs energy. The guest comes from rhombohedral Bi. A removed host atom joins its own pure element (hexagonal close-packed Ti; face-centred cubic Al; diamond), so energies for different sites aren't for one equilibrium. A relaxation volume is by how much the defect would swell the crystal at a fixed shape (which the bulk modulus also assumes), from the cell's pressure. The strain energy is roughly what that swelling would take off the solution energy, and hasn't been taken off.", "known_errors": "These solution energies haven't been checked against measurements. In tests, a final mesh 1.6 times as dense moved 9 solution energies by 0.03 eV on average (0.9% of their size, and 0.06 eV at most). Cells of twice the size moved 15 solution energies by 0.05 eV on average (1.4% of their size, and 0.19 eV at most). VASP in our DFT code's place moved 9 solution energies by 0.01 eV on average (0.3% of their size, and 0.03 eV at most).", "host": {"name": "Ti₂AlC", "structure": "layered MAX phase", "space_group": "P6_3/mmc (194)", "r²SCAN lattice constants, Å": [3.055, 3.055, 13.717], "r²SCAN bulk modulus, GPa": 147, "supercell": "128 sites, at least 12.22 Å from their images", "formation energy, eV per atom": {"r²SCAN": -0.83, "PBEsol": -0.77, "RPBE": -0.74, "optB86b-vdW": -0.77}, "r²SCAN mean Bader charges, e": {"Ti": 1.45, "Al": -0.82, "C": -2.07}}, "sites": {"on the Ti site": {"solution energy, eV": {"against pure Ti": {"r²SCAN": 5.01, "PBEsol": 4.78, "RPBE": 4.76, "optB86b-vdW": 4.72}}, "agreement": "r²SCAN, PBEsol, RPBE and optB86b-vdW put it from 4.72 to 5.01 eV, a spread of 6% of r²SCAN's value.", "in r²SCAN": {"guest's nearest atoms' distances, Å": {"Al": [2.8, 2.8, 2.81], "C": [2.81, 2.81, 2.81], "Ti": [3.18, 3.18, 3.18, 3.18, 3.18, 3.18, 3.6, 3.6, 3.6, 3.63]}, "guest's Bader charge, e": -0.54, "guest's Bader volume, Å³": 27.7, "guest's moment, μB": 0.0, "relaxation volume, Å³": 9.7, "those distances in the perfect crystal, Å": {"C": [2.1, 2.1, 2.1]}, "guest's distance from the site, Å": 0.87, "largest move of a host atom, Å": 0.6, "strain energy of the fixed cell, eV": 0.02, "atoms around the guest (x y z from it, Å)": "Al 2.03 1.17 -1.54; Al -2.03 1.17 -1.54; C 0.00 1.84 2.12; C -1.59 -0.92 2.12; Al 0.00 -2.35 -1.54; C 1.59 -0.92 2.12; Ti 1.54 -2.63 0.89; Ti -1.54 -2.63 0.89; Ti 1.51 2.65 0.89; Ti -1.51 2.65 0.89; Ti 3.05 -0.02 0.89; Ti -3.05 -0.02 0.89"}}, "on the Al site": {"solution energy, eV": {"against pure Al": {"r²SCAN": -0.1, "PBEsol": -0.33, "RPBE": 0.0, "optB86b-vdW": -0.2}}, "agreement": "r²SCAN, PBEsol, RPBE and optB86b-vdW put it from -0.33 to 0.00 eV, a spread of 330% of r²SCAN's value.", "in r²SCAN": {"guest's nearest atoms' distances, Å": {"Ti": [2.91, 2.92, 2.92, 2.92, 2.92, 2.92], "Al": [3.21, 3.21, 3.21, 3.21, 3.21, 3.21]}, "guest's Bader charge, e": -1.21, "guest's Bader volume, Å³": 30.4, "guest's moment, μB": 0.0, "relaxation volume, Å³": 6.1, "those distances in the perfect crystal, Å": {"Ti": [2.89, 2.89, 2.89, 2.89, 2.89, 2.89], "Al": [3.05, 3.05, 3.05, 3.05, 3.05, 3.05]}, "guest's distance from the site, Å": 0.0, "largest move of a host atom, Å": 0.16, "strain energy of the fixed cell, eV": 0.01, "atoms around the guest (x y z from it, Å)": "Ti 1.56 -0.90 2.29; Ti 1.56 -0.90 -2.29; Ti -1.56 -0.90 -2.29; Ti -1.56 -0.90 2.29; Ti 0.00 1.81 2.29; Ti 0.00 1.81 -2.29; Al 1.62 2.77 0.00; Al -1.63 2.77 0.00; Al 1.59 -2.79 0.00; Al -1.59 -2.79 0.00; Al -3.21 0.02 0.00; Al 3.21 0.02 0.00"}}, "on the C site": {"solution energy, eV": {"against pure C": {"r²SCAN": 8.57, "PBEsol": 8.07, "RPBE": 8.14, "optB86b-vdW": 8.06}}, "agreement": "r²SCAN, PBEsol, RPBE and optB86b-vdW put it from 8.06 to 8.57 eV, a spread of 6% of r²SCAN's value.", "in r²SCAN": {"guest's nearest atoms' distances, Å": {"Ti": [2.49, 2.49, 2.49, 2.49, 2.49, 2.49], "C": [3.1, 3.1, 3.11, 3.11, 3.11, 3.11]}, "guest's Bader charge, e": -0.98, "guest's Bader volume, Å³": 23.5, "guest's moment, μB": 0.0, "relaxation volume, Å³": 29.4, "those distances in the perfect crystal, Å": {"Ti": [2.1, 2.1, 2.1, 2.1, 2.1, 2.1]}, "guest's distance from the site, Å": 0.0, "largest move of a host atom, Å": 0.38, "strain energy of the fixed cell, eV": 0.22, "atoms around the guest (x y z from it, Å)": "Ti 0.00 -2.10 -1.33; Ti 0.00 2.10 1.33; Ti -1.82 -1.05 1.33; Ti -1.82 1.05 -1.33; Ti 1.82 -1.05 1.33; Ti 1.82 1.05 -1.33; C -3.10 0.00 0.00; C 3.10 0.00 0.00; C -1.55 -2.69 0.00; C 1.55 -2.69 0.00; C -1.55 2.69 0.00; C 1.55 2.69 0.00"}}}, "run_times": ["r²SCAN relaxation of the perfect supercell, in our DFT code (128 atoms): 74 s on 16 vCPUs (AMD EPYC).", "r²SCAN single points at the full cutoff, on the fine mesh with a search for lower electronic states, and on the coarse mesh, in our DFT code (128 atoms): 352 s on 32 vCPUs (AMD EPYC).", "single points in PBEsol, RPBE, optB86b-vdW, in our DFT code (128 atoms): 175 s on 8 vCPUs (AMD EPYC).", "relaxations of a reference crystal or molecule in each functional, in our DFT code, 10 runs (1 to 8 atoms): 4 to 50 s each on 8 vCPUs (AMD EPYC, Intel Xeon, Intel Xeon 6975P-C).", "a search for single sites' forms with the learned potential PET-OMat-S 1.0, which only proposes structures, 3 runs (128 atoms): 81 to 117 s each on 4 vCPUs (AMD EPYC).", "r²SCAN relaxations of one site, in our DFT code, 3 runs (128 atoms): 84 to 129 s each on 8 vCPUs (AMD EPYC 9755).", "r²SCAN single points at the full cutoff, on the fine mesh with a search for lower electronic states, and on the coarse mesh, in our DFT code, 3 runs (128 atoms): 30 to 32 s each on one H100.", "single points in PBEsol, RPBE, optB86b-vdW, in our DFT code, 3 runs (128 atoms): 10 to 18 s each on one H100."]}